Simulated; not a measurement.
{"series": "The 180° wall on (010), with the tetragonal pattern kept and the polar layers in register, moving so that each oxygen stays within its own tetrahedron of cations, in HfO₂ with about 6% of its Hf replaced, in arrangement 1", "what_changes": "the guests", "about": "These values are gathered from the members' own records, and the series may have further members that aren't given here. A pair of members is compared in the methods that have both. The methods disagree on it if two put it in opposite orders, each by more than any stated margin, and it's otherwise too close to tell if one is within that margin. Signs are counted likewise. A percentage is null where the mean size is within the margin. Agreement between methods doesn't show that they're right.", "quantities": [{"quantity": "the wall's energy, in mJ/m²", "methods_and_checks": ["Plane-wave PAW DFT at 0 K in the DFT code. The structures are r²SCAN+rVV10's, and the other methods are single points on those, scaled to their own lattices. No directly measured wall energy was found to check these against."], "members": [{"member": "Ce", "r²SCAN+rVV10": 404.0, "r²SCAN": 367.0, "PBEsol": 376.0, "LDA": 426.0, "HSE06": 349.0}, {"member": "Si", "note": "As those two cells relaxed, 2 of their 36 rows moved by over a third of a reversal, so the walls aren't all flat.", "r²SCAN+rVV10": 134.0, "r²SCAN": 125.0, "PBEsol": 152.0, "LDA": 162.0, "HSE06": 118.0}, {"member": "Ti", "r²SCAN+rVV10": 378.0, "r²SCAN": 345.0, "PBEsol": 354.0, "LDA": 400.0, "HSE06": 327.0}], "agreement": {"margin": 10.0, "all methods": {"on_each_member's_sign": {"agree": 3, "disagree": 0}, "on_each_pair's_order": {"agree": 3, "disagree": 0}}, "r²SCAN against r²SCAN+rVV10": {"on_each_member's_sign": {"agree": 3, "disagree": 0}, "on_each_pair's_order": {"agree": 3, "disagree": 0}, "mean_difference": -26.3, "mean_absolute_difference_as_percent_of_the_mean_size": 8.6, "mean_absolute_difference_in_changes_between_members_as_percent_of_their_mean_size": 10.4}, "PBEsol against r²SCAN+rVV10": {"on_each_member's_sign": {"agree": 3, "disagree": 0}, "on_each_pair's_order": {"agree": 3, "disagree": 0}, "mean_difference": -11.3, "mean_absolute_difference_as_percent_of_the_mean_size": 7.6, "mean_absolute_difference_in_changes_between_members_as_percent_of_their_mean_size": 17.0}, "LDA against r²SCAN+rVV10": {"on_each_member's_sign": {"agree": 3, "disagree": 0}, "on_each_pair's_order": {"agree": 3, "disagree": 0}, "mean_difference": 24.0, "mean_absolute_difference_as_percent_of_the_mean_size": 7.9, "mean_absolute_difference_in_changes_between_members_as_percent_of_their_mean_size": 2.2}, "HSE06 against r²SCAN+rVV10": {"on_each_member's_sign": {"agree": 3, "disagree": 0}, "on_each_pair's_order": {"agree": 3, "disagree": 0}, "mean_difference": -40.7, "mean_absolute_difference_as_percent_of_the_mean_size": 13.3, "mean_absolute_difference_in_changes_between_members_as_percent_of_their_mean_size": 14.4}}}, {"quantity": "the mean barrier to one step of the wall, in mJ/m²", "methods_and_checks": ["Plane-wave PAW DFT at 0 K in the DFT code. The structures are r²SCAN+rVV10's, and the other methods are single points on those, scaled to their own lattices. These barriers are for a periodic cell, and none has been checked against a measurement. In AlN eight defects' effects on one changed by 100% of their mean size, on average, in a cell of twice the area."], "members": [{"member": "Ce", "r²SCAN+rVV10": 71.0, "r²SCAN": 73.0, "PBEsol": 62.0, "HSE06": 66.0}, {"member": "Si", "note": "As those two cells relaxed, 2 of their 36 rows moved by over a third of a reversal, so the walls aren't all flat. Band 2 passes a form that lies at least 48 meV below both its ends (15% of its height), which the values leave out.", "r²SCAN+rVV10": 73.0}, {"member": "Ti", "r²SCAN+rVV10": 78.0, "r²SCAN": 80.0, "PBEsol": 73.0, "HSE06": 72.0}], "agreement": {"margin": 10.0, "all methods": {"on_each_member's_sign": {"agree": 2, "disagree": 0}, "on_each_pair's_order": {"agree": 0, "disagree": 0, "too_close_to_tell": 1}}, "r²SCAN against r²SCAN+rVV10": {"on_each_member's_sign": {"agree": 2, "disagree": 0}, "on_each_pair's_order": {"agree": 0, "disagree": 0, "too_close_to_tell": 1}, "mean_difference": 2.0, "mean_absolute_difference_as_percent_of_the_mean_size": 2.7, "mean_absolute_difference_in_changes_between_members_as_percent_of_their_mean_size": null}, "PBEsol against r²SCAN+rVV10": {"on_each_member's_sign": {"agree": 2, "disagree": 0}, "on_each_pair's_order": {"agree": 0, "disagree": 0, "too_close_to_tell": 1}, "mean_difference": -7.0, "mean_absolute_difference_as_percent_of_the_mean_size": 9.4, "mean_absolute_difference_in_changes_between_members_as_percent_of_their_mean_size": null}, "HSE06 against r²SCAN+rVV10": {"on_each_member's_sign": {"agree": 2, "disagree": 0}, "on_each_pair's_order": {"agree": 0, "disagree": 0, "too_close_to_tell": 1}, "mean_difference": -5.5, "mean_absolute_difference_as_percent_of_the_mean_size": 7.4, "mean_absolute_difference_in_changes_between_members_as_percent_of_their_mean_size": null}}}]}